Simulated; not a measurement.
{"series": "Substitution in water of C[Si]1(C)O[Si](C)(C)[O:2][Si:1](C)(C)O1, with 3 further water molecules", "what_changes": "the etchant", "about": "These values are gathered from the members' own records, and the series may have further members that aren't given here. A pair of members is compared in the methods that have both. The methods disagree on it if two put it in opposite orders, each by more than any stated margin, and it's otherwise too close to tell if one is within that margin. Signs are counted likewise. A percentage is null where the mean size is within the margin. Agreement between methods doesn't show that they're right.", "quantities": [{"quantity": "the free-energy barrier at 25 °C, in kJ/mol, as the largest rise from the separate reactants, their complex or an intermediate", "methods_and_checks": ["Each cluster is a free molecule, whose name gives the bond that breaks after a dash, or as atoms 1 and 2 of its SMILES, and one step's rate isn't a film's etch rate. The functionals' values are def2-TZVPD single points by PySCF 2.15.1, in SMD water unless another continuum is named, on B3LYP-D4's structures, which a learned potential proposed, and with B3LYP-D4's vibrations. Any CCSD(T) is Psi4 1.11's DLPNO, with MP2's correction to the basis limit and ωB97M-V's solvation. The separate reactants are the cluster alone, and the etchant with its waters, each at 1 mol/L but for water, which is pure. Every method's barrier is along the path whose top is the lowest found by ωB97M-V, though it may start from a minimum beside that path, and every method's highest free energy is on that same path, which needn't be the lowest by the other methods. These calculations missed their check against measurements. ωB97M-V's barriers are 13 kJ/mol (17%) off on average for molecules in water, and order 49 of 53 clearly different pairs rightly, but its differences are about as far off as the measured ones are large. Against films' etch rates it's 27 kJ/mol (30%) off for Si, Ge and their compounds, and 44 (54%) too low for metals' oxides. It orders only 24 of 35 clear pairs of films rightly, and wrongly makes nitride faster than silica in dilute HF, and Ge slower than Si in H₂O₂.", {"for": ["OH⁻", "H₃O⁺ (hydrolysis)"], "about": "Water's own path also runs in such a bath, so a barrier above water's doesn't mean that this etchant slows the step."}, {"for": ["H₃O⁺ (hydrolysis)"], "about": "H₃O⁺ has to stay beside the bond, and one of its own few waters attacks, so its barrier is probably higher than in a bath. "}], "members": [{"member": "water", "note": "Direct.", "ωB97M-V": 142.4, "PBE0-D3(BJ)": 140.0, "r²SCAN-D4": 129.1, "LC-ωPBE-D3(BJ)": 140.8, "ωB97M-V in C-PCM": 156.0}, {"member": "OH⁻", "note": "Associative.", "ωB97M-V": 64.8, "PBE0-D3(BJ)": 74.0, "r²SCAN-D4": 67.7, "LC-ωPBE-D3(BJ)": 72.9, "ωB97M-V in C-PCM": 71.4}, {"member": "H₃O⁺ (hydrolysis)", "note": "Associative.", "PBE0-D3(BJ)": 93.7, "r²SCAN-D4": 96.4, "LC-ωPBE-D3(BJ)": 93.2, "ωB97M-V in C-PCM": 91.9}]}, {"quantity": "the path's highest free energy above the separate reactants at 25 °C, in kJ/mol", "methods_and_checks": ["Each cluster is a free molecule, whose name gives the bond that breaks after a dash, or as atoms 1 and 2 of its SMILES, and one step's rate isn't a film's etch rate. The functionals' values are def2-TZVPD single points by PySCF 2.15.1, in SMD water unless another continuum is named, on B3LYP-D4's structures, which a learned potential proposed, and with B3LYP-D4's vibrations. Any CCSD(T) is Psi4 1.11's DLPNO, with MP2's correction to the basis limit and ωB97M-V's solvation. The separate reactants are the cluster alone, and the etchant with its waters, each at 1 mol/L but for water, which is pure. Every method's barrier is along the path whose top is the lowest found by ωB97M-V, though it may start from a minimum beside that path, and every method's highest free energy is on that same path, which needn't be the lowest by the other methods. These calculations missed their check against measurements. ωB97M-V's barriers are 13 kJ/mol (17%) off on average for molecules in water, and order 49 of 53 clearly different pairs rightly, but its differences are about as far off as the measured ones are large. Against films' etch rates it's 27 kJ/mol (30%) off for Si, Ge and their compounds, and 44 (54%) too low for metals' oxides. It orders only 24 of 35 clear pairs of films rightly, and wrongly makes nitride faster than silica in dilute HF, and Ge slower than Si in H₂O₂.", {"for": ["OH⁻", "H₃O⁺ (hydrolysis)"], "about": "Water's own path also runs in such a bath, so a barrier above water's doesn't mean that this etchant slows the step."}, {"for": ["H₃O⁺ (hydrolysis)"], "about": "H₃O⁺ has to stay beside the bond, and one of its own few waters attacks, so its barrier is probably higher than in a bath. "}], "members": [{"member": "water", "ωB97M-V": 142.4, "PBE0-D3(BJ)": 140.0, "r²SCAN-D4": 129.1, "LC-ωPBE-D3(BJ)": 140.8, "ωB97M-V in C-PCM": 156.0}, {"member": "OH⁻", "ωB97M-V": 64.8, "PBE0-D3(BJ)": 74.0, "r²SCAN-D4": 67.7, "LC-ωPBE-D3(BJ)": 72.9, "ωB97M-V in C-PCM": 71.4}, {"member": "H₃O⁺ (hydrolysis)", "PBE0-D3(BJ)": 93.7, "r²SCAN-D4": 96.4, "LC-ωPBE-D3(BJ)": 93.2, "ωB97M-V in C-PCM": 91.9}]}]}